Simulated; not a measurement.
{"subject": "a clean grain boundary", "material": "RuAl (CsCl type)", "boundary": "Σ21 (4-21)[11-2] symmetric tilt boundary", "method": "Plane-wave PAW DFT in our DFT code, at 0 K, without vibrations or spin–orbit coupling. The cell is a periodic bicrystal of 148 atoms, with two equivalent boundaries about 12 Å apart. r²SCAN relaxed its atoms (to 0.01 eV/Å, from a shaken start in place of the program's test for saddles) and its third vector, with the other two held at r²SCAN's bulk lattice. The boundary's energy is the bicrystal's excess over the perfect crystal, on the same k-points in the plane. The work of separation is the energy to part one boundary into two faces in the same repeat, so it has no plastic work and no larger reconstruction. The faces are as the cut leaves them, and may keep part of the boundary. r²SCAN relaxed the faces on a coarser mesh, and their energy is on the bicrystal's. The values in PBEsol and RPBE are single points on r²SCAN's structures, scaled evenly to each method's own bulk volume. The bicrystal's mesh has 40 k-points, a Gaussian smearing of 0.15 eV is extrapolated to none, and the smooth cutoff's middle is 450 eV in r²SCAN, 450 eV in PBEsol and 450 eV in RPBE. The search for lower electronic states was on for these energies.", "search": "Potentials only proposed the structures. 2,207 trials, many with annealing, varied the grains' slide and the boundary's number of atoms, in repeats of up to 2 coincidence cells, at the crystal's own composition. Most ran on the learned potential NEP89, and the learned potential PET-MAD ranked the best. The first two searches, which were independent, did not end on the same energy. r²SCAN relaxed 6 candidates, and this is the lowest that ended soundly, or the simplest within 0.003 J/m² plus 0.7% of it. The cut is the weakest that the potential found among 115 flat and wavy ones, with the two weakest compared in r²SCAN.", "lab_check": "Our energies of conducting compounds' boundaries have no lab check, as we found no usable measurement.", "our_tests": "These are of samples from all our crystals. Of 62 boundaries searched again, about three times as long and from other seeds, 4 fell by 3 to 5% in energy and no other by over 1%. In 30, grains 1.7 times as thick changed the energy by 1.3% on average (at most 6.5%), and the excess volume by 0.03 Å (10% of its mean). Relaxing 13 again, with no symmetry and the program's own tolerances and test for saddles, left 12 within 0.5%, while one grain of the other transformed. On six, VASP's r²SCAN was within 3% of our DFT code's in the work of separation, and in the energy within 4%, or 0.003 J/m² for a twin of 0.02.", "doubts": ["Its work of separation is an upper bound, as a larger repeat or a further search may find a weaker cut."], "geometry": {"relation": "The upper grain is the lower one turned by 180° about the boundary's normal.", "disorientation_deg": 44.4, "lower_grain's_directions": {"x": "[11-2]", "y": "[132]"}, "r²SCAN_lattice_constants_A": [2.983, 2.983, 2.983], "in_series": ["symmetric tilt about [11-2], at 44.4° (the tilt angle, which is 0° on (1-10))"]}, "boundary_energy_J_m2": {"r²SCAN": 1.715, "PBEsol": 1.702, "RPBE": 1.518}, "work_of_separation_J_m2": {"r²SCAN": 3.71, "PBEsol": 4.04, "RPBE": 3.19}, "agreement": "The methods agree on the sign of the boundary's energy, and span 11% of r²SCAN's value. The methods agree on the sign of the work of separation, and span 23% of r²SCAN's value.", "r²SCAN_form": {"about": "A bond joins unlike atoms within 3.23 Å, so any between like atoms go uncounted. An atom is disturbed if its nearest shells, of twelve or more atoms, lie, as a root mean square, over a tenth of the shortest bond from their places in either grain. A hole's radius is the distance from its middle to the nearest nucleus. Counts are for one boundary.", "excess_volume_A3_per_A2": 0.39, "repeat_in_coincidence_cells": 2, "repeat's_area_A2": 81.6, "the_boundary's_plane_is": "a mirror", "disturbed_atoms_per_nm2": 31.9, "net_bonds_missing_per_nm2": 15.9, "bonds_cut_in_separation_per_nm2": 27.0, "shortest_distances_A": {"bicrystal": {"Al–Al": 2.47, "Al–Ru": 2.39, "Ru–Ru": 2.34}, "bulk": {"Al–Al": 2.98, "Al–Ru": 2.58, "Ru–Ru": 2.98}}, "roomiest_hole's_radius_A": {"bicrystal": 2.3, "bulk": 1.67}}, "r²SCAN_sites": {"about": "The 12 most disturbed of the boundary's unlike sites, and then the bulk's.", "columns": ["element", "height_over_the_boundary_A", "in_each_repeat", "bonds", "shortest_bond_A", "mean_bond_A", "voronoi_volume_A3"], "rows": [["Ru", 0.0, 1, 5, 2.72, 2.95, 13.8], ["Ru", 0.0, 1, 7, 2.59, 2.64, 13.8], ["Al", 0.0, 1, 6, 2.39, 2.45, 13.1], ["Ru", 0.0, 1, 5, 2.65, 2.71, 16.8], ["Al", 0.0, 1, 9, 2.63, 2.76, 16.0], ["Ru", 0.0, 1, 8, 2.49, 2.61, 13.9], ["Ru", 0.0, 1, 10, 2.5, 2.87, 16.4], ["Al", 0.0, 1, 8, 2.54, 2.73, 16.0], ["Al", 1.24, 2, 7, 2.39, 2.66, 13.9], ["Al", 1.26, 2, 6, 2.41, 2.56, 13.8], ["Ru", 1.29, 2, 6, 2.54, 2.61, 13.9], ["Ru", 2.04, 2, 7, 2.59, 2.67, 13.9], ["Ru", "bulk", null, 8, 2.58, 2.58, 13.3], ["Al", "bulk", null, 8, 2.58, 2.58, 13.3]]}, "r²SCAN_other_forms": [{"repeat_in_coincidence_cells": 2, "boundary_energy_J_m2": 1.717, "excess_volume_A3_per_A2": 0.35}, {"repeat_in_coincidence_cells": 2, "boundary_energy_J_m2": 1.766, "excess_volume_A3_per_A2": 0.33}], "r²SCAN_structure": {"about": "The relaxed bicrystal, in Cartesian Å. One boundary lies at z = 12.43, and the other at about 0.", "cell": [[7.307, 0.0, 0.0], [0.0, 11.161, 0.0], [0.0, 0.0, 24.865]], "atoms": ["Ru 6.28 9.19 0.00", "Al 0.00 2.51 0.00", "Al 3.62 8.07 0.00", "Al 2.56 0.87 0.00", "Ru 2.48 3.37 0.00", "Ru 5.95 6.68 0.00", "Ru 1.12 7.18 0.00", "Ru 4.95 1.56 0.00", "Al 4.86 3.93 1.24", "Al 1.30 9.57 1.26", "Ru 7.30 4.85 1.29", "Ru 3.75 10.34 1.32", "Al 2.42 5.54 1.56", "Al 6.11 0.03 1.73", "Ru 1.21 0.87 1.97", "Ru 4.83 6.42 2.04", "Al 3.71 1.61 2.34", "Al 0.07 7.22 2.37", "Ru 2.59 7.91 2.56", "Ru 6.18 2.41 2.59", "Al 1.24 3.23 2.94", "Al 4.92 8.83 2.99", "Ru 3.64 4.02 3.28", "Ru 0.01 9.59 3.29", "Al 2.48 10.37 3.61", "Al 6.13 4.78 3.64", "Ru 1.24 5.58 3.92", "Ru 4.90 0.01 3.97", "Al 0.01 0.82 4.29", "Al 3.62 6.38 4.37", "Ru 6.09 7.18 4.56", "Ru 2.45 1.61 4.56", "Al 1.24 7.96 4.89", "Al 4.89 2.40 4.89", "Ru 3.65 8.78 5.25", "Ru 0.01 3.20 5.25", "Al 2.43 3.99 5.59", "Al 6.08 9.57 5.59", "Ru 4.89 4.77 5.87", "Ru 1.22 10.35 5.87", "Al 3.65 0.00 6.22", "Al 0.00 5.58 6.22", "Ru 6.09 0.81 6.56", "Ru 2.42 6.39 6.57", "Al 1.23 1.60 6.84", "Al 4.88 7.18 6.85", "Ru 7.30 7.97 7.18", "Ru 3.66 2.38 7.19", "Al 2.42 8.76 7.54", "Al 6.07 3.20 7.54", "Ru 4.86 9.55 7.87", "Ru 1.22 3.98 7.88", "Al 3.69 4.78 8.06", "Al 7.30 10.34 8.14", "Ru 2.41 11.15 8.47", "Ru 6.07 5.58 8.52", "Al 1.18 6.39 8.80", "Al 4.83 0.79 8.82", "Ru 7.30 1.57 9.14", "Ru 3.67 7.14 9.15", "Al 2.39 2.33 9.45", "Al 6.06 7.93 9.49", "Ru 1.13 8.75 9.84", "Ru 4.72 3.26 9.87", "Al 7.24 3.94 10.06", "Al 3.59 9.55 10.10", "Ru 2.48 4.74 10.40", "Ru 6.10 10.29 10.46", "Al 1.20 11.13 10.71", "Al 4.88 5.62 10.87", "Ru 3.56 0.82 11.11", "Ru 0.01 6.31 11.15", "Al 6.01 1.59 11.17", "Al 2.44 7.23 11.20", "Al 7.30 8.65 12.43", "Al 3.69 3.09 12.43", "Al 4.75 10.29 12.43", "Ru 4.83 7.79 12.43", "Ru 1.36 4.49 12.43", "Ru 6.19 3.98 12.43", "Ru 2.35 9.60 12.43", "Ru 1.03 1.97 12.43", "Al 2.44 7.23 13.67", "Al 6.01 1.59 13.69", "Ru 0.01 6.31 13.72", "Ru 3.56 0.82 13.76", "Al 4.88 5.62 13.99", "Al 1.20 11.13 14.16", "Ru 6.10 10.29 14.41", "Ru 2.48 4.74 14.47", "Al 3.59 9.55 14.77", "Al 7.24 3.94 14.80", "Ru 4.72 3.26 14.99", "Ru 1.13 8.75 15.02", "Al 6.06 7.93 15.37", "Al 2.39 2.33 15.42", "Ru 3.67 7.14 15.72", "Ru 7.30 1.57 15.72", "Al 4.83 0.79 16.04", "Al 1.18 6.39 16.07", "Ru 6.07 5.58 16.35", "Ru 2.41 11.15 16.40", "Al 7.30 10.34 16.73", "Al 3.69 4.78 16.81", "Ru 1.22 3.98 16.99", "Ru 4.86 9.55 16.99", "Al 6.07 3.20 17.32", "Al 2.42 8.76 17.32", "Ru 3.66 2.38 17.68", "Ru 7.30 7.97 17.69", "Al 4.88 7.18 18.02", "Al 1.23 1.60 18.02", "Ru 2.42 6.39 18.30", "Ru 6.09 0.81 18.30", "Al 3.65 0.00 18.65", "Al 0.00 5.58 18.65", "Ru 1.22 10.35 18.99", "Ru 4.89 4.77 19.00", "Al 6.08 9.57 19.27", "Al 2.43 3.99 19.28", "Ru 0.01 3.20 19.61", "Ru 3.65 8.78 19.62", "Al 4.89 2.40 19.97", "Al 1.24 7.96 19.98", "Ru 2.45 1.61 20.31", "Ru 6.09 7.18 20.31", "Al 3.62 6.38 20.49", "Al 0.01 0.82 20.57", "Ru 4.90 0.01 20.90", "Ru 1.24 5.58 20.95", "Al 6.13 4.78 21.23", "Al 2.48 10.37 21.26", "Ru 0.01 9.59 21.57", "Ru 3.64 4.02 21.58", "Al 4.92 8.83 21.88", "Al 1.24 3.23 21.92", "Ru 6.18 2.41 22.27", "Ru 2.59 7.91 22.31", "Al 0.07 7.22 22.50", "Al 3.71 1.61 22.53", "Ru 4.83 6.42 22.83", "Ru 1.21 0.87 22.89", "Al 6.11 0.03 23.14", "Al 2.42 5.54 23.31", "Ru 3.75 10.34 23.54", "Ru 7.30 4.85 23.58", "Al 1.30 9.57 23.61", "Al 4.86 3.93 23.63"]}, "notes_on_the_results": {"doubts": ["In r²SCAN, PBEsol and RPBE the cleaved cell is spin-polarised."]}, "run_times": ["search for the boundary's low forms, on the learned potential NEP89 (in LAMMPS) and the learned potential PET-MAD, 4 runs: 300 to 989 s each on 16 vCPUs (AMD EPYC).", "r²SCAN relaxation of the bulk, in our DFT code (2 atoms): 21 s on 16 vCPUs (AMD EPYC).", "r²SCAN relaxation of one form of the boundary, with single points of it and of the perfect crystal, in our DFT code, 3 runs (140 to 148 atoms): 202 to 342 s each on 32 vCPUs (AMD EPYC).", "r²SCAN relaxation of one form of the boundary, with single points of it and of the perfect crystal, in our DFT code, 3 runs (76 atoms): 235 to 298 s each on 16 vCPUs (AMD EPYC).", "r²SCAN single points of the bicrystal and the perfect crystal, in our DFT code, 3 runs (140 to 148 atoms): 495 to 1,710 s each on 32 vCPUs (AMD EPYC).", "search for the weakest cut, on the learned potential PET-MAD (148 atoms): 89 s on 16 vCPUs (Intel Xeon).", "r²SCAN relaxation and single point of the cleaved cell, in our DFT code, 2 runs (148 atoms): 3,594 to 4,791 s each on 32 vCPUs (AMD EPYC).", "PBEsol relaxation of the bulk, in our DFT code (2 atoms): 11 s on 16 vCPUs (AMD EPYC).", "PBEsol single points of the bicrystal and the perfect crystal, in our DFT code (148 atoms): 290 s on 32 vCPUs (AMD EPYC).", "PBEsol single point of the cleaved cell, in our DFT code (148 atoms): 2,286 s on 32 vCPUs (AMD EPYC).", "RPBE relaxation of the bulk, in our DFT code (2 atoms): 16 s on 16 vCPUs (AMD EPYC).", "RPBE single points of the bicrystal and the perfect crystal, in our DFT code (148 atoms): 361 s on 32 vCPUs (AMD EPYC).", "RPBE single point of the cleaved cell, in our DFT code (148 atoms): 1,054 s on 32 vCPUs (AMD EPYC)."]}